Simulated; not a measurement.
{"title": "Diffusion of B through Ta, as an interstitial", "series": ["B in elemental metals, between the sites", "Light impurities in Ta, between the sites"], "method": "Plane-wave PAW DFT in VASP 6.6.1, in a neutral periodic cell of the ideal crystal, of fixed size, with no spin–orbit coupling. The supercells have no spin, though PBEsol tested the guest's main structures for a moment. The learned potentials PET-OMat-S 1.0 and PET-MAD-S 1.6 proposed structures and shaped the optimiser's steps, and give none of the values. r²SCAN relaxed them with quicker settings: a coarse 2×2×2 k-mesh, a smearing of 0.2 eV, a cutoff of 400 eV, and softer PAW datasets, some with fewer semicore shells. Those also gave the guest's force constants, by central differences with the host held still. Its final energies are single points at 500 eV, with the recommended or harder datasets, on a 4×4×4 mesh in the coarse mesh's density (Harris's energy), extrapolated from a smearing of 0.1 eV to none. For those each structure was given any symmetry that it had within 0.1 Å, and stretched to those datasets' lattice, which was relaxed at 800 eV. r²SCAN+rVV10, PBEsol and RPBE gave single points at those structures on the coarse mesh, stretched to each one's own lattice (for r²SCAN+rVV10 only to first order, by the pressure), and take r²SCAN's correction for the mesh and its force constants. Each relaxed its own gases and elements.", "search": "Between them the potentials found 4 forms and tried 38 paths. r²SCAN's runs on those that could matter numbered 5 for single points, 1 for relaxations and 1 for searches for saddles. Each new saddle that converged was followed down to its ends. Twenty random cases were searched again, harder and from another seed but with the same potentials. They gave no path that was over 0.02 eV (1%) lower. The guest may push out a host atom that stays near, but the crystal has no other defect. In a real film, grain boundaries are often much faster than the lattice.", "definitions": "A migration barrier is the highest saddle of the lowest path found on which the guest can travel without end in those directions, over its lowest form. Directions are on the conventional cell's three axes. The diffusivity is a lone interstitial's, from harmonic transition-state theory for each hop found, summed over the crystal's network of them. It counts only the guest's own vibrations, and leaves out the host's, tunnelling, recrossing, expansion, melting and changes of phase. The theory fails where a barrier is under a few kT, and an error of 0.1 eV is 0.75 decades at 400 °C. The activation energy and D₀ are those of the tangent to ln D against 1/kT. The permeability is the interstitials' steady flux times a film's thickness, with 1 bar of each named gas on one side and no guest on the other. It assumes a dilute solution, surfaces in equilibrium with the gases, and that no compound of the guest forms, so under a reactive gas it's only a coefficient, to be scaled down to the guest's real activity. A relaxation volume is the defect's swelling of the crystal at a fixed shape: the rise in the cell's pressure times its volume, over the bulk modulus for an even scaling of the perfect crystal. A free crystal's can differ much where the crystal is anisotropic or its atoms shift under pressure, and a small one even in sign. The strain energy is roughly what the even swelling would release, and hasn't been taken off.", "known_errors": "The main method was set against measurements of B, C, N or O in metals, few of which are the metals of chips: 17 activation energies were off by 11% on average (0.16 eV, at worst 0.59, and 8 too high), and their changes between hosts by 43%, with the right sign in 26 of the 27 large ones; 14 diffusivities were off by 1.3 decades on average (at worst 2.8, and 2 too high). That missed our marks for the diffusivities. Any other quantity here is unchecked. In tests, a still finer mesh moved barriers by up to 0.04 eV (3%) in eight cases, harder datasets at 600 eV by up to 0.01 eV (1%) in six, and a self-consistent density by as much in five. The fine mesh's own correction can be 0.2 eV (about 10%), so the path that the coarse one chose may not be quite the lowest. The cell's size wasn't tested. Relaxation volumes come from the coarse mesh, and were up to 12% off for five interstitials, and probably about 20% for copper's vacancy, though one doubtful test gave 50%. A hop that seemed to lie well under the highest had only one single point, which can miss its top.", "host": {"name": "Ta", "structure": "body-centred cubic", "space_group": "Im-3m (229)", "r²SCAN lattice constants, Å": [3.308, 3.308, 3.308], "r²SCAN bulk modulus, under a uniform stretch with no relaxation, GPa": 202, "supercell": "108 sites, about 14 Å or more from their images"}, "traps": "In r²SCAN, a vacancy binds this guest by 1.16 eV. Such traps lower the effective diffusivity, but not the steady permeation by interstitials.", "values": {"migration barrier in all three dimensions, eV": {"static": {"r²SCAN": 1.02, "r²SCAN+rVV10": 1.02, "PBEsol": 1.02, "RPBE": 1.0}, "with zero-point energies": {"r²SCAN": 0.99, "r²SCAN+rVV10": 0.99, "PBEsol": 0.98, "RPBE": 0.96}}, "agreement": "r²SCAN, r²SCAN+rVV10, PBEsol and RPBE put the lowest static barrier from 1.00 to 1.02 eV, a spread of 2% of r²SCAN's value.", "diffusivity": {"log₁₀ D, with D in m²/s": {"100 °C": {"r²SCAN": -20.2, "r²SCAN+rVV10": -20.2, "PBEsol": -20.2, "RPBE": -19.9}, "400 °C": {"r²SCAN": -14.1, "r²SCAN+rVV10": -14.1, "PBEsol": -14.1, "RPBE": -14.0}, "800 °C": {"r²SCAN": -11.3, "r²SCAN+rVV10": -11.3, "PBEsol": -11.3, "RPBE": -11.2}}, "activation energy at 400 °C, eV": {"r²SCAN": 1.01, "r²SCAN+rVV10": 1.01, "PBEsol": 1.01, "RPBE": 0.99}, "log₁₀ D₀ at 400 °C, with D₀ in m²/s": {"r²SCAN": -6.5, "r²SCAN+rVV10": -6.5, "PBEsol": -6.5, "RPBE": -6.5}}, "log₁₀ of the permeability, in atoms m⁻¹ s⁻¹": {"under B₂H₆ and H₂": {"100 °C": {"r²SCAN": 15.9, "r²SCAN+rVV10": 16.9, "PBEsol": 12.9, "RPBE": 15.1}, "400 °C": {"r²SCAN": 21.2, "r²SCAN+rVV10": 21.7, "PBEsol": 19.5, "RPBE": 20.7}, "800 °C": {"r²SCAN": 23.7, "r²SCAN+rVV10": 24.1, "PBEsol": 22.6, "RPBE": 23.4}}}}, "the lowest form, in r²SCAN": {"form": "The guest lies 1.65 Å from the nearest site, which is one of Ta.", "guest's nearest atoms' distances, Å": {"Ta": [2.1, 2.1, 2.27, 2.27, 2.27, 2.27]}, "guest's Bader charge, e": -1.68, "guest's Bader volume, Å³": 11.1, "quanta of the guest's vibrations, meV": [70, 70, 103], "relaxation volume, Å³": 10.5, "strain energy of the fixed cell, eV": 0.04, "atoms around the guest (x y z from it, Å)": "Ta -2.10 0.00 0.00; Ta 2.10 0.00 0.00; Ta 0.00 -1.60 -1.60; Ta 0.00 1.60 -1.60; Ta 0.00 -1.60 1.60; Ta 0.00 1.60 1.60; Ta 1.68 0.00 -3.29; Ta 1.68 -3.29 0.00"}, "the highest saddle for travel in all three dimensions, in r²SCAN": {"on a hop in which": "the guest moves 1.65 Å", "form": "The guest lies 1.85 Å from the nearest site, which is one of Ta.", "guest's nearest atoms' distances, Å": {"Ta": [2.13, 2.13, 2.13, 2.13]}, "guest's Bader charge, e": -1.47, "guest's Bader volume, Å³": 11.6, "quanta of the guest's vibrations across the path, meV": [86, 86], "relaxation volume, Å³": 10.5, "strain energy of the fixed cell, eV": 0.04, "atoms around the guest (x y z from it, Å)": "Ta 0.00 -1.94 -0.88; Ta -1.94 0.00 0.88; Ta 0.00 1.94 -0.88; Ta 1.94 0.00 0.88; Ta 1.62 0.00 -2.37; Ta 0.00 -1.62 2.37; Ta 0.00 1.62 2.37; Ta -1.62 0.00 -2.37"}, "path": {"about": "These hops can be repeated without end, with any steps between forms that differ by under 0.35 Å, which are taken to have no barrier and aren't listed. Energies here are r²SCAN's with the quicker settings, which can be 0.1 eV or more off, over form A, which is the lowest. A form with no energy wasn't fully relaxed in DFT, and its shape may be a learned potential's.", "forms": {"A": {"energy, eV": 0.0, "form": "The guest lies 1.65 Å from the nearest site, which is one of Ta.", "guest's nearest atoms' distances, Å": {"Ta": [2.1, 2.1, 2.27, 2.27, 2.27, 2.27]}}}, "hops": [{"from": "A", "to": "A", "in which": "the guest moves 1.65 Å", "top, eV": 1.04}]}, "run_times": ["a perfect crystal, relaxed in r²SCAN in VASP, 4 runs (1 to 12 atoms): 37 to 417 s each on 32 vCPUs (AMD EPYC, Intel Xeon).", "a perfect crystal, relaxed in PBEsol in VASP, 3 runs (1 to 12 atoms): 37 to 209 s each on 32 vCPUs (AMD EPYC, Intel Xeon).", "a perfect crystal, relaxed in RPBE in VASP, 3 runs (1 to 12 atoms): 53 to 324 s each on 32 vCPUs (AMD EPYC).", "a perfect crystal, relaxed in r²SCAN+rVV10 in VASP, 3 runs (1 to 12 atoms): 51 to 400 s each on 32 vCPUs (AMD EPYC, Intel Xeon).", "a reference gas, relaxed in r²SCAN in VASP, with its vibrations, 2 runs (2 to 8 atoms): 197 to 926 s each on 16 vCPUs (AMD EPYC).", "a reference gas, relaxed in PBEsol in VASP, with its vibrations, 2 runs (2 to 8 atoms): 195 to 347 s each on 16 vCPUs (AMD EPYC).", "a reference gas, relaxed in RPBE in VASP, with its vibrations, 2 runs (2 to 8 atoms): 90 to 338 s each on 16 vCPUs (AMD EPYC).", "a reference gas, relaxed in r²SCAN+rVV10 in VASP, with its vibrations, 2 runs (2 to 8 atoms): 550 to 2,376 s each on 16 vCPUs (AMD EPYC).", "single points in r²SCAN and r²SCAN+rVV10 in VASP, with Bader charges by critic2, and r²SCAN's levels on the fine mesh, 3 runs (108 to 109 atoms): 4,393 to 9,683 s each on 32 vCPUs (AMD EPYC, Intel Xeon).", "a PBEsol single point in VASP, on the coarse mesh, 3 runs (108 to 109 atoms): 1,259 to 1,699 s each on 16 vCPUs (AMD EPYC, Intel Xeon).", "a RPBE single point in VASP, on the coarse mesh, 3 runs (108 to 109 atoms): 1,387 to 1,740 s each on 16 vCPUs (AMD EPYC).", "a search for forms and paths with the learned potential PET-OMat-S 1.0, which only proposes structures (109 atoms): 373 s on 8 vCPUs (AMD EPYC).", "a search for forms and paths with the learned potential PET-MAD-S 1.6, which only proposes structures (109 atoms): 398 s on 8 vCPUs (AMD EPYC).", "the choice of the next runs, with any further paths from the learned potential PET-OMat-S 1.0, 3 runs: 1 to 2 s each on 4 vCPUs (AMD EPYC, Intel Xeon).", "a r²SCAN single point in VASP, to screen a proposed structure, 5 runs (109 atoms): 1,315 to 2,913 s each on 16 vCPUs (AMD EPYC).", "a r²SCAN relaxation in VASP, with the guest's force constants (109 atoms): 5,463 s on 32 vCPUs (AMD EPYC).", "a r²SCAN search for a saddle in VASP, with the guest's force constants and a descent to its ends (109 atoms): 6,311 s on 32 vCPUs (AMD EPYC).", "PBEsol single points in VASP, with and without spin, 2 runs (109 atoms): 2,967 to 3,546 s each on 16 vCPUs (AMD EPYC, Intel Xeon)."]}